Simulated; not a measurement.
{"formula": "Ti(AsO4)F", "space_group": "C2/c", "property": "orbital make-up of the electronic states", "method": {"name": "r²SCAN, with Löwdin's projections of the states", "program": "our DFT code", "known_error": "In our tests on 61 crystals, our DFT code and VASP agreed within 0.05 eV on a centre and 1 point on a share nine times in ten, but another choice of orbitals often changes a share by 10 to 60% of itself, and typically moves a centre by 0.1 eV, or by 0.3 for an early metal's d and 0.7 for a metal's p."}, "notes": ["Our DFT code projects the states on free atoms' orbitals, made orthogonal by Löwdin's method, and our own script averages over energy, so counts and shares are approximate.", "A shell's centre is the mean energy of the middle 80% of its filled states, over all its element's atoms, and its marks are the means around their 10% and 90% points. Its count includes its share of the bonds, so a formally empty shell has one too.", "What a shell has below the lowest energy that is counted, as in the 2s bands of N, O and F, is left out, so its count can be short.", "Energies are from the valence-band top, and states are counted down to −12 eV, or −17 for As 4s. A shell may have gaps between its marks, so its centre is a mean and needn't be a level. Weight in a distant band can pull a mark far out, and the centre too.", "The shares of the highest filled and the lowest empty state are means over any states that are degenerate with them. Those within 0.3 eV can differ, since a flatter band nearby can outweigh that state.", "The rest of the states lies in shells that aren't named, such as most elements' outer s, or in no orbital, as between the atoms. Most metals' empty p shells aren't projected on, so their neighbours' counts and shares take in part of that weight.", "The remaining notes are on the crystal's structure and ground state.", "In a wide-gap oxide of Ti, V, Nb, Ta, Mo or W, the gap in r²SCAN is typically 0 to 15% below the measured edge of absorption, by our tests."], "values": {"filled_shells": {"Ti 3d": {"electrons_per_atom": 1.9, "centre_eV": -3.57, "lower_mark_eV": -6.1, "upper_mark_eV": -1.1}, "As 4s": {"electrons_per_atom": 0.5, "centre_eV": -8.31, "lower_mark_eV": -8.6, "upper_mark_eV": -7.6}, "As 4p": {"electrons_per_atom": 1.1, "centre_eV": -4.6, "lower_mark_eV": -5.5, "upper_mark_eV": -2.1}, "O 2p": {"electrons_per_atom": 4.9, "centre_eV": -2.17, "lower_mark_eV": -5.6, "upper_mark_eV": -0.4}, "F 2p": {"electrons_per_atom": 5.5, "centre_eV": -3.93, "lower_mark_eV": -5.5, "upper_mark_eV": -2.0}}, "shares_within_0.3_eV_of_the_valence_band_top_percent": {"O 2p": 95, "Ti 3d": 2, "F 2p": 1, "the rest": 2}, "shares_within_0.3_eV_of_the_conduction_band_bottom_percent": {"Ti 3d": 81, "O 2p": 10, "F 2p": 3, "As 4s": 2, "As 4p": 1, "the rest": 3}, "shares_of_the_highest_filled_state_percent": {"O 2p": 97, "Ti 3d": 1, "F 2p": 1, "the rest": 2}, "shares_of_the_lowest_empty_state_percent": {"Ti 3d": 76, "O 2p": 7, "As 4s": 7, "F 2p": 3, "the rest": 7}}, "structure": {"cell": {"a": 7.58, "b": 7.289, "c": 7.474, "beta": 119.65}, "sites": [["Ti", "4c", 0.25, 0.25, 0], ["As", "4e", 0, 0.1342, 0.25], ["O", "8f", 0.1156, 0.2702, 0.1589], ["O", "8f", 0.1716, -0.0007, 0.9412], ["F", "4e", 0, 0.6797, 0.25]], "relaxed_in": "r²SCAN", "starting_structure": "a guess, made by putting other elements into another crystal's structure, and relaxing or resizing it with learned potentials"}, "ground_state": {"method": "r²SCAN", "program": "our DFT code", "energy_above_hull_meV_per_atom": 0, "magnetic_order": "none"}, "run_times": {"this_property": ["Our DFT code, r²SCAN single point with density of states (14 atoms, 5×5×5 k-mesh, 12×12×12 k-mesh for the density of states): 29 s on 16 vCPUs (AMD EPYC)."]}}